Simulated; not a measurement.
{"material": "amorphous Sb₂₄Ge₁₇Si₁₅Se₄₄", "family": "chalcogenide glasses", "design": {"Ge": 17, "As": 0, "Sb": 24, "Si": 15, "Ga": 0, "chalcogens": {"Se": 100}}, "nominal_atomic_percent": {"Sb": 24, "Ge": 17, "Si": 15, "Se": 44.0}, "method": "One small cell of this glass, which a learned potential quenched from the melt. r²SCAN-D3 in the DFT code relaxed the atoms without spin, in a cell whose volume the potential had set, and HSE06 was run on the result. A gap lies between a cell's highest filled and lowest empty levels at Γ. The gap without tail states leaves about four orbitals per hundred atoms out of each band. The formation energy is from the elements' crystals, with no correction. The quench is many orders of magnitude faster than any real melt's, and the glass has no hydrogen or pores, so a deposited film may be denser or lighter. This composition may crystallise or unmix when it is really melted. In tests r²SCAN-D3 lowered the potential's resting cells by 20 to 75 meV/atom, so the potential's structures are approximate.", "check_against_measurements": "None of these values has been checked against measurements.", "atoms_in_the_cell": {"Ge": 14, "Sb": 20, "Se": 36, "Si": 12}, "shows_crystalline_order": false, "formation_energy_ev_per_atom": -0.16, "r2scan_gap_ev": 1.002, "r2scan_gap_without_tail_states_ev": 1.511, "hse06_gap_ev": 1.306, "hse06_gap_without_tail_states_ev": 1.877, "relaxation": {"converged": true, "steps": 10, "energy_change_ev": -1.775, "largest_force_left_ev_per_angstrom": 0.028}, "structure_from_the_learned_potential": {"cubic_cell_side_angstrom": 13.555, "positions_angstrom": {"Ge": [[1.754, 7.865, 6.33], [3.55, 4.993, 10.484], [7.974, 1.001, 7.68], [11.686, 12.558, 6.123], [8.953, 6.247, 4.927], [8.104, 9.368, 10.009], [11.687, 10.548, 9.299], [11.072, 3.168, 7.169], [7.316, 2.851, 6.217], [6.593, 12.681, 4.403], [0.271, 0.192, 9.613], [5.313, 2.053, 1.025], [4.52, 1.962, 8.813], [10.467, 0.781, 7.58]], "Sb": [[11.607, 0.044, 12.555], [9.283, 11.087, 8.146], [11.085, 10.797, 11.963], [3.744, 12.285, 2.013], [4.975, 3.895, 7.051], [3.796, 13.221, 7.639], [7.267, 4.781, 12.972], [8.406, 11.767, 11.507], [5.677, 5.783, 9.087], [6.848, 1.488, 10.072], [7.582, 7.655, 12.43], [6.799, 9.115, 1.267], [12.169, 8.061, 8.477], [6.576, 12.384, 7.149], [10.423, 7.247, 12.344], [9.658, 7.107, 9.584], [7.725, 11.842, 0.747], [10.148, 4.4, 13.061], [7.793, 4.204, 10.197], [3.426, 2.465, 11.259]], "Se": [[4.421, 9.643, 12.348], [1.729, 12.289, 0.354], [3.002, 6.244, 12.451], [3.223, 4.944, 2.156], [11.89, 4.397, 9.102], [3.898, 6.973, 5.34], [0.579, 2.303, 1.899], [6.114, 10.215, 4.32], [5.437, 13.102, 0.146], [0.737, 1.896, 7.818], [10.784, 1.337, 2.534], [1.789, 5.35, 8.86], [9.144, 0.73, 12.722], [9.072, 12.237, 4.091], [2.013, 3.643, 5.206], [0.026, 0.07, 4.864], [1.84, 10.102, 5.29], [10.563, 5.142, 1.978], [13.345, 11.748, 7.943], [12.062, 3.689, 4.873], [3.973, 1.314, 3.117], [13.054, 10.012, 2.369], [3.754, 12.326, 10.095], [8.994, 4.474, 6.952], [0.784, 2.767, 11.43], [5.958, 9.373, 8.809], [7.501, 1.827, 2.193], [11.37, 0.688, 9.909], [9.059, 8.734, 2.58], [2.536, 8.768, 9.487], [11.364, 8.502, 6.008], [0.493, 6.866, 4.123], [2.867, 8.934, 1.876], [6.958, 5.303, 3.722], [7.724, 7.619, 6.611], [0.551, 8.989, 12.51]], "Si": [[2.621, 8.359, 11.722], [2.415, 3.004, 3.047], [0.456, 3.575, 9.316], [7.921, 3.268, 3.912], [12.73, 1.744, 3.626], [4.26, 10.124, 10.12], [1.176, 10.132, 0.834], [9.238, 9.267, 6.293], [2.491, 5.641, 4.187], [1.216, 8.987, 3.451], [8.394, 10.092, 4.283], [10.23, 3.386, 3.389]]}}, "structure_relaxed_by_dft": {"cubic_cell_side_angstrom": 13.555, "positions_angstrom": {"Ge": [[1.707, 7.886, 6.363], [3.711, 5.085, 10.283], [7.928, 0.973, 7.686], [11.752, 12.322, 6.063], [9.096, 6.231, 4.792], [8.089, 9.459, 10.034], [11.445, 10.59, 9.303], [11.025, 2.965, 7.134], [7.465, 2.912, 6.302], [6.341, 12.506, 4.183], [0.284, 0.206, 9.59], [5.39, 2.03, 1.262], [4.657, 1.925, 8.816], [10.386, 0.445, 7.588]], "Sb": [[11.375, 0.187, 12.317], [9.118, 11.105, 8.106], [10.923, 10.883, 11.965], [3.813, 12.418, 2.265], [5.062, 3.861, 6.994], [3.772, 13.196, 7.794], [7.15, 4.607, 13.125], [8.177, 11.693, 11.589], [6.003, 5.671, 9.011], [6.917, 1.282, 10.138], [7.357, 7.477, 12.484], [6.679, 8.765, 1.414], [12.044, 8.069, 8.701], [6.41, 12.499, 6.902], [10.213, 7.314, 12.491], [9.499, 7.148, 9.697], [7.548, 11.509, 0.863], [10.002, 4.398, 13.057], [7.87, 3.974, 10.39], [3.489, 2.606, 11.176]], "Se": [[4.384, 9.63, 12.368], [1.747, 12.434, 0.508], [2.811, 6.255, 12.206], [3.385, 4.897, 2.198], [12.134, 4.505, 8.636], [3.952, 7.095, 5.361], [0.499, 2.482, 1.932], [6.169, 9.997, 4.454], [5.358, 13.112, 0.246], [0.83, 1.748, 7.68], [10.824, 1.258, 2.517], [2.01, 5.319, 8.59], [9.06, 0.856, 12.846], [8.843, 12.387, 4.176], [1.922, 3.802, 5.19], [0.103, 13.539, 4.771], [1.751, 10.207, 5.36], [10.71, 5.118, 1.942], [13.222, 11.76, 8.059], [12.008, 3.587, 4.848], [3.888, 1.351, 3.415], [13.044, 9.977, 2.324], [4.128, 12.374, 10.265], [9.141, 4.54, 6.992], [0.888, 2.883, 11.195], [5.961, 9.204, 8.845], [7.458, 1.613, 2.445], [11.43, 1.032, 9.776], [9.104, 8.941, 2.427], [2.522, 8.983, 9.416], [11.461, 8.461, 6.189], [0.613, 6.922, 4.053], [2.906, 9.111, 1.914], [7.037, 5.306, 3.669], [7.766, 7.553, 6.42], [0.568, 9.176, 12.48]], "Si": [[2.581, 8.424, 11.636], [2.343, 3.048, 3.094], [0.628, 3.547, 9.024], [7.937, 3.262, 3.945], [12.746, 1.646, 3.641], [4.385, 10.157, 10.128], [1.219, 10.261, 0.827], [9.292, 9.241, 6.282], [2.643, 5.75, 4.195], [1.234, 9.118, 3.498], [8.433, 10.156, 4.309], [10.229, 3.353, 3.281]]}}, "run_times": ["a learned potential's quench at 0.5 K/ps in LAMMPS, 4 melts to a run, 4 runs (400 atoms): 5,341 to 5,371 s each on 4 vCPUs (AMD EPYC).", "a learned potential's quench of 6 small cells in LAMMPS (82 atoms): 183 s on 4 vCPUs (Intel Xeon).", "r²SCAN-D3 relaxation, 6 runs (77 to 82 atoms): 78 to 190 s each on 16 vCPUs (AMD EPYC).", "r²SCAN-D3 single point, 6 runs (77 to 82 atoms): 8 to 52 s each on 16 vCPUs (AMD EPYC, Intel Xeon).", "HSE06 single point, 6 runs (77 to 82 atoms): 22 to 113 s each on 16 vCPUs (AMD EPYC, Intel Xeon)."]}